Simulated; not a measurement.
{"material": "Fm-3m YSe(100) on Fm-3m AgBr(100)", "family": "metals on semiconductors and insulators", "design": {"substrate": "AgBr", "film": "YSe", "fit": 1}, "method": "One abrupt interface between two stoichiometric slabs in vacuum, at 0 K, with the film strained to the substrate. Indices are on the axes of each space group's standard setting. Each crystal was relaxed beforehand in r²SCAN+rVV10 in VASP. The learned potential PET-MAD ranked its faces and endings, and with D3 chose the arrangement, and but for magnetic metals and some other magnets set the film's thinning and inner displacements and each slab's far face, which DFT holds as they are. r²SCAN+rVV10 in our DFT code (PAW, 480 eV, dipole correction) relaxed up to 6 Å on each side of the interface, and the same atoms of each slab alone, for up to three pairs of endings. The values are those of the pair with the highest work of separation less the cost of its two cuts, which is the potential's less what the bare slabs gain in DFT. Band edges are those of the unstrained bulk crystals in HSE06, plus any spin–orbit shift from r²SCAN in VASP, lined up by the atoms' potentials in each slab's middle, and followed to the interface along any field there.", "check_against_measurements": {"summary": "The barriers were compared with published measurements on 249 pairs, whatever face was measured and with a pair's two barriers related by its measured gap, and were 0.45 eV off for electrons and 0.53 for holes (root mean square), with the largest misses on wide gaps. Their differences between two substrates under one metal beat predicting none, though for electrons only narrowly without the gaps of over 5 eV, but those between two metals on one substrate didn't: they were 0.44 eV off against 0.38, though 70% of those measured at 0.2 eV or more had the right sign. The works were compared with those of 62 pairs, mostly from liquid drops on ceramics or glass and then raised by 28% (the median by which the solid metals' calculated surface energies exceed their liquids' measured surface tensions), and were 0.76 J/m² too high on average, most of all on nitrides, SiC and diamond, and their differences were worse than predicting none (1.04 against 0.54 J/m²). The dipole is unchecked. Where two metals' barriers were calculated to differ by 0.65 eV or more, the measured difference was typically a third of that, so a ranking of metals is the calculation's, and may not hold in real contacts. The 25 electron barriers that were calculated at 0.6 eV or less, with 1.5 eV or more for holes, were 0.5 eV too low on average. About a fifth of the library was added after this comparison: most of its magnets, ordered alloys and semimetals, every crystal of over 24 atoms, and those with Pr, Nd or a noble gas. Eleven electron barriers with those metals, seven of them Cr's, were then 0.77 eV off, or 0.43 without Cr on BN, which was 2.2 eV too low. Three more were stopped unfinished.", "properties": {"electron barrier": {"bar": "missed, with an error in a change of substrate of 0.63 eV, against a bar of 0.40 and 1.31 for predicting no change", "least_change_taken_as_resolved": "0.65 eV"}, "hole barrier": {"bar": "missed, with an error in a change of substrate of 0.80 eV, against a bar of 0.40 and 1.71 for predicting no change", "least_change_taken_as_resolved": "0.8 eV"}}, "failed": {"a barrier's change between two metals on one substrate": "an error of 0.44 eV, against a bar of 0.40 and 0.38 for predicting no change", "work of separation": "an error in a change of 1.04 J/m², against a bar of 0.45 and 0.54 for predicting no change"}}, "known_limit": "Against measurements of liquid metals on crystals with a gap, this method's works of separation did worse than predicting no change. They are those of ideal, clean faces, and can be many times the measured ones, above all on diamond, SiC and nitrides. Our DFT code often warns that a k-mesh, which is shifted off Γ, lacks the crystal's symmetry. For 107 bulk crystals with that warning, the HSE06 gaps were within 0.1 eV of VASP's. Its effect on the slabs is untested.", "warnings": ["Nothing tests how far the two crystals would react in time, or whether this interface could be grown. Other faces, endings or oxygen contents can give very different values."], "caution": "Some of these results are doubtful; see the notes after them.", "substrate": {"formula": "AgBr", "space_group": "Fm-3m", "lattice_lengths_A": [5.74, 5.74, 5.74], "face": "(100)", "cells_in_the_ending": 1, "outer_planes_before_relaxing": "AgBr, AgBr at 2.9 Å", "on_the_relaxed_bare_face": "each element's outermost atom lies at a depth of 0.0 Å for Br and 0.4 Å for Ag", "hse06_gap_eV": 1.94, "r2scan_rvv10_gap_without_spin_orbit_coupling_eV": 1.24, "spin_orbit_coupling_included": true, "bare_ionisation_energy_eV": 6.05, "bare_electron_affinity_eV": 4.11}, "film": {"formula": "YSe", "space_group": "Fm-3m", "lattice_lengths_A": [5.742, 5.742, 5.742], "face": "(100)", "cells_in_the_ending": 1, "outer_planes_before_relaxing": "YSe, YSe at 2.9 Å", "on_the_relaxed_bare_face": "each element's outermost atom lies at a depth of 0.0 Å for Se and 0.4 Å for Y", "note": "The lattice lengths are the unstrained crystal's, and the bare levels the strained film's.", "bare_work_function_eV": 2.66}, "fit": "1 cell of YSe(100) on 1 of AgBr(100), with [01-1] along [011], in 16.5 Å² and 26 atoms; the film is strained by +0.0% and +0.0% in the plane and +0.2% along its normal", "values": {"electron_barrier_eV": -0.29, "hole_barrier_eV": 2.23, "work_of_separation_J_per_m2": 0.97, "shortest_distance_across_A": 2.87, "interface_dipole_eV": -1.16}, "standard_errors": {"electron_barrier_eV": 0.29, "hole_barrier_eV": 0.29, "interface_dipole_eV": 0.29}, "definitions": {"electron_barrier_eV": "The substrate's conduction edge less the Fermi level.", "hole_barrier_eV": "The Fermi level less the substrate's valence edge.", "work_of_separation_J_per_m2": "The energy to part the interface into two relaxed slabs, with the film still strained.", "shortest_distance_across_A": "The shortest distance between an atom of the substrate and one of the film.", "interface_dipole_eV": "How far joining raises the film's levels against the substrate's, from where a common vacuum level puts them.", "standard_errors": "Rough allowances for tied endings, a field in a slab, charge in r²SCAN's bands or a semimetal's gap on the k-mesh. They aren't statistical, and leave out the method's own error."}, "search": ["the learned potential PET-MAD, with D3's dispersion, relaxed 32 placings, and has a work of separation of 1.03 J/m² for this one", "AgBr ends, before relaxing and in one cell of its face, in AgBr, AgBr at 2.9 Å", "YSe ends, before relaxing and in one cell of its face, in YSe, YSe at 2.9 Å"], "other_endings": [], "bonding": "shortest distance across 2.87 Å (Y–Br, the film's atom first); contacts within 1.17 times their covalent radii and 0.7 Å of both atoms' shortest: Y–Br 6.1 per nm² at 2.87 Å", "structure": {"cell_A": [[4.059, 0.0, 0.0], [0.0, 4.059, 0.0], [0.0, 0.0, 50.4]], "symbols": "Ag Br Ag Br Ag Br Ag Br Ag Br Ag Br Ag Br Ag Br Y Se Y Se Y Se Y Se Y Se", "substrate_atoms": 16, "positions_from_the_learned_potential_A": [[2.03, 2.05, 7.96], [4.05, 0.02, 7.66], [0.01, 0.01, 10.52], [2.04, 2.04, 10.73], [2.03, 2.03, 13.55], [0.0, 0.0, 13.55], [0.0, 0.0, 16.42], [2.03, 2.03, 16.42], [2.03, 2.03, 19.29], [0.0, 0.0, 19.29], [0.0, 0.0, 22.16], [2.03, 2.03, 22.16], [2.39, 2.03, 24.93], [0.33, 0.0, 25.08], [2.71, 4.04, 27.24], [1.07, 2.03, 28.27], [1.16, 2.08, 42.34], [3.19, 0.05, 42.74], [3.19, 0.05, 39.77], [1.16, 2.08, 39.62], [1.16, 2.08, 36.83], [3.19, 0.05, 36.83], [3.18, 0.02, 33.95], [1.15, 2.05, 33.98], [1.14, 2.04, 31.18], [3.16, 0.01, 31.03]], "relaxed_positions_A": [[2.03, 2.05, 7.96], [4.05, 0.02, 7.66], [0.01, 0.01, 10.52], [2.04, 2.04, 10.73], [2.03, 2.03, 13.55], [0.0, 0.0, 13.55], [0.0, 0.0, 16.42], [2.03, 2.03, 16.42], [2.03, 2.03, 19.29], [0.0, 0.0, 19.29], [0.0, 0.0, 22.16], [2.03, 2.03, 22.16], [2.36, 2.03, 25.11], [0.32, 0.0, 25.03], [2.66, 4.06, 27.27], [0.97, 2.03, 28.28], [1.12, 2.04, 42.33], [3.15, 0.01, 42.73], [3.15, 0.01, 39.76], [1.12, 2.04, 39.61], [1.12, 2.05, 36.82], [3.15, 0.02, 36.82], [3.14, 0.02, 33.93], [1.11, 2.05, 33.97], [1.1, 2.04, 31.15], [3.13, 0.01, 31.01]], "largest_force_eV_per_A": 0.022}, "notes_on_the_results": {"warnings": ["The Fermi level has reached r²SCAN's own conduction band, whose carriers hold it back, so the barriers are less sure. The edges are read just behind the relaxed atoms.", "A negative barrier's size isn't reliable, since the edges were corrected after the charge had settled, and the k-mesh misses the band's extremum. It means that there is little or no barrier, and that the other is about the gap.", "The joined cell has rearranged, moving an atom of Ag in AgBr by 1.5 Å, and another search could end elsewhere."]}, "run_times": ["structure search with the learned potential PET-MAD and D3 (26 atoms): 95 s on 16 vCPUs (AMD EPYC).", "r²SCAN+rVV10 potentials and edges of a bulk crystal in our DFT code (2 atoms): 5 s on 16 vCPUs (AMD EPYC).", "HSE06 band edges of a bulk crystal in our DFT code (2 atoms): 5 s on 16 vCPUs (AMD EPYC).", "r²SCAN+rVV10 relaxation of a slab in our DFT code, 3 runs (10 to 26 atoms): 18 to 57 s each on 16 vCPUs (AMD EPYC).", "r²SCAN+rVV10 single point of a slab in our DFT code, 3 runs (10 to 26 atoms): 19 to 68 s each on 16 vCPUs (AMD EPYC, Intel Xeon)."]}